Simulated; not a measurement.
{"reaction": "HfI4 + SiCl3 → HfI3 + SiCl3I", "what": "Abstraction in the gas: SiCl3 takes I from Hf.", "about": "One reaction of two uncharged molecules in the gas. The first is a precursor for atomic layer or chemical vapour deposition, a fragment of one or the product of its earlier exchanges, and the other a co-reactant, etchant, by-product or radical that it may meet. Such reactions run where doses overlap, and are only analogues of those on a surface. The reaction was listed by rule, so the same pair may react faster in another way, and its molecules may never have been made. Each is taken as a monomer, though some, such as BH3 and many of Al's, dimerise. Formulas show which atoms are joined, and no multiple bonds.", "method": {"program": "PySCF 2.15.1, in Gaussian basis sets with density fitting. Elements beyond Kr have scalar-relativistic core potentials, and lighter ones no relativity.", "search": "The learned potential OrbMol-v2 searched each molecule's shapes, conformers and spins. It sought the path from random guesses with the bonds half made, and by drawing the free molecules together, and followed each saddle down on both sides. Isomers of one complex are taken to interconvert freely.", "structures": "The lowest few forms of each molecule and the lowest path's saddles were relaxed in ωB97X-D3(BJ), in def2-TZVP with def2-SVP on C and H. So were that path's intermediates, and the reactants' complex and the deepest one where the potential binds them by over 34 kJ/mol, in one whole spin. That functional also gave the harmonic vibrations (by finite differences), the dipoles, the Mayer bond orders and the Hirshfeld charges, whose free atoms are spherical, spin-restricted Hartree–Fock ones.", "energies": "Single points on those structures in def2-TZVPD, with no counterpoise correction. ωB97M-V is the main method, and each molecule has the spin that is lowest in it. Open shells are unrestricted, and so is a singlet saddle, pair's complex or molecule with a partly filled d shell, where ωB97X-D3(BJ) finds that lower. Those states were tested for stability only in that functional, from which the others start. The d⁰ molecules of Cr, Ru and Os were tested too, unless a doubt says otherwise, but are taken as open shells only where all four functionals prefer that by 8 kJ/mol or more, since exact exchange favours it. Other singlet molecules are restricted and untested. r²SCAN has no exact exchange, and usually puts barriers too low. Spin–orbit coupling is left out, but for the levels of free O, OH and halogen atoms, which are from separate first-order PBE0 runs in our DFT code.", "CCSD(T)": "On restricted Hartree–Fock orbitals with a frozen core, in def2-TZVPP, plus MP2's change on going to def2-QZVPP. It isn't extrapolated to a complete basis. Transition metals' outer s and p shells, and the d shells of Ga to Br and In to I, are correlated in these valence bases with no counterpoise correction, which overbinds their saddles and complexes (by up to 26 kJ/mol, or 39%, in a few tests in MP2).", "thermal_terms": "Ideal gases at 1 bar, of rigid rotors with unscaled harmonic vibrations, each in one conformer. The entropy of modes under about 100 cm⁻¹ is damped by Grimme's formula. All the methods share these terms.", "rates": "Transition-state theory from the free reactants over each saddle, with Eckart's tunnelling. That is in series with their meeting, as hard spheres 5 Å across, and with the products' parting, by detailed balance with such a meeting (or for a single product, with its falling apart at kT/h). They're forward rates, in the limit of high pressure, with any complex in a steady state. An error of 10 kJ/mol changes one eightfold at 300 °C. The shared entropies' error can be tenfold too, and isn't in the spread."}, "known_errors": ["Against measurements on small molecules, ωB97M-V missed three of our five marks. Its reaction enthalpies are off by 7 kJ/mol on average (8%) in 27 cases with no transition metal, which passed, and by 20 (24%) in 14 with one, which missed. Its 16 rates of abstraction are off threefold on average, which passed. Its 12 other rates are off twentyfold, and their changes between like cases by 106%, which missed. The worst are its only two of transition metals: Ti(NMe2)4 with NH3 is ten million times too slow, for no known reason, and Fe(CO)4 with H2, which changes spin, 20,000 times too fast. Its 20 activation energies are off by 7 kJ/mol (42%), which missed. In that order CCSD(T), which lacks that Ti case, is off by 6%, 16%, elevenfold, eightfold and 21%. Four more cases have no calculated rate. Nearly all the rates are of silanes and germanes, and none is of Mo, W, Ru, Rh or Ir, nor of an exchange between centres, a silylation, an addition to an oxo or a transfer of O.", "In 47 random cases with a rate, most of them small, a separate search from other random starts gave one over ten times higher in 1 (2%), by 300,000 times, and over ten times lower in 2.", "DFT refines only the potential's lowest saddle for a stage, unless that fails. "], "molecules": {"HfI4": {"spin": "singlet", "reacting_bonds": ["Hf–I 2.64 Å, order 1.26"], "charges_e": ["Hf +0.39"], "dipole_D": 0.0, "symmetry_number": 12}, "SiCl3": {"spin": "doublet", "dipole_D": 0.59, "symmetry_number": 3}, "HfI3": {"spin": "doublet", "charges_e": ["Hf +0.37"], "dipole_D": 0.01, "symmetry_number": 6}, "SiCl3I": {"spin": "singlet", "reacting_bonds": ["Si–I 2.39 Å, order 1.24"], "charges_e": ["Si +0.29"], "dipole_D": 0.48, "symmetry_number": 3}}, "reaction_enthalpy_at_298_K_kJ_mol": {"ωB97M-V": 34.6, "PW6B95-D3(BJ)": 55.8, "PBE0-D3(BJ)": 52.3, "r²SCAN-D4": 57.2, "CCSD(T)": 52.0, "range": "22.6 kJ/mol, 45% of their mean size", "signs": "agree"}, "of_which_zero_point_kJ_mol": 1.8, "reaction_entropy_at_298_K_J_mol_K": 12.5, "ωB97M-V_reaction_free_energy_at_1_bar_kJ_mol": {"100 °C": 29.5, "200 °C": 27.7, "300 °C": 25.8, "400 °C": 23.8}, "paths": [{"whole_spin": "doublet", "tries": 192, "path": "The lowest found. A lower one may exist.", "stages": [{"saddle_between": "the reactants' complex and an intermediate with both the old and the new bonds, by descents in DFT", "imaginary_mode_cm-1": "130i", "enthalpy_over_the_free_reactants_at_298_K_kJ_mol": {"ωB97M-V": 22.4, "PW6B95-D3(BJ)": 12.3, "PBE0-D3(BJ)": 8.9, "r²SCAN-D4": 18.7, "range": "13.5 kJ/mol, 87% of their mean size", "signs": "agree"}, "of_which_zero_point_kJ_mol": 1.2, "entropy_at_298_K_J_mol_K": -153.2, "parting": ["Hf–I 2.68 Å, order 1.03"], "forming": ["Si–I 2.64 Å, order 0.70"], "charge_on_the_first_reactants_atoms_e": -0.01, "spin_on_them": 0.64, "structure_Å": "Hf 0.00 0.00 0.00; I 0.86 2.14 1.33; I 0.02 -1.84 1.95; I -2.50 0.21 -0.86; I 1.70 -0.61 -1.95; Cl -1.48 -2.02 5.51; Si -0.71 -0.67 4.20; Cl -2.14 0.66 3.65; Cl 0.85 0.31 5.06"}], "lowest_complexes_found": [{"what": "the reactants' complex", "enthalpy_over_the_free_reactants_at_298_K_kJ_mol": {"ωB97M-V": -31.5, "PW6B95-D3(BJ)": -47.6, "PBE0-D3(BJ)": -41.2, "r²SCAN-D4": -24.6, "range": "23.0 kJ/mol, 63% of their mean size", "signs": "agree"}, "entropy_at_298_K_J_mol_K": -172.5, "parting": ["Hf–I 2.65 Å, order 1.20"], "forming": ["Si–I 3.43 Å, order 0.10"], "other_bonds_between_the_two": ["Hf–Si 3.01 Å, order 0.30"], "charge_on_the_first_reactants_atoms_e": 0.06, "spin_on_them": 0.43}]}], "rates": {"°C": [100, 200, 300, 400], "log10_rate_constant_cm3_per_molecule_and_s": {"ωB97M-V": [-17.7, -17.1, -16.6, -16.3], "PW6B95-D3(BJ)": [-17.0, -16.0, -15.7, -15.5], "PBE0-D3(BJ)": [-16.5, -15.6, -15.4, -15.2], "r²SCAN-D4": [-17.5, -16.7, -16.3, -16.0], "range": [1.2, 1.5, 1.2, 1.1]}, "ωB97M-V_log10_chance_per_collision": [-8.1, -7.4, -7.0, -6.7], "ωB97M-V_limited_at_300_°C_by": "a saddle", "ωB97M-V_tunnelling_factor_at_the_highest_saddle": [1.0, 1.0, 1.0, 1.0]}, "doubts": ["An open 5d shell has strong spin–orbit coupling, which is left out, and can move these energies by tens of kJ/mol.", "Some of these results are doubtful; see the notes after them."], "notes_on_the_results": {"doubts": ["In DFT the doublet path stops at an intermediate, and the rest of the way wasn't followed, so a higher saddle may have been missed."]}, "run_times": ["search over shapes, conformers and spins, with the learned potential OrbMol-v2, 4 runs (4 to 5 atoms): 10 to 14 s each on 4 vCPUs (AMD EPYC, Intel Xeon).", "ωB97X-D3(BJ) relaxations and vibrations, and single points in four functionals, in PySCF, 2 runs (5 atoms): 157 to 308 s each on 8 vCPUs (AMD EPYC).", "ωB97X-D3(BJ) relaxations and vibrations, and single points in four functionals, in PySCF (4 atoms): 217 s on 4 vCPUs (AMD EPYC).", "ωB97X-D3(BJ) relaxations and vibrations, and single points in four functionals, in PySCF (4 atoms): 562 s on 16 vCPUs (Intel Xeon).", "search for a reaction's path, with the learned potential OrbMol-v2, 2 runs (9 atoms): 132 to 239 s each on 16 vCPUs (AMD EPYC).", "ωB97X-D3(BJ) saddle search and vibrations, and single points in four functionals, in PySCF (9 atoms): 8,470 s on 16 vCPUs (AMD EPYC).", "ωB97X-D3(BJ) relaxation of a complex, its vibrations, and single points in four functionals, in PySCF (9 atoms): 3,280 s on 16 vCPUs (AMD EPYC).", "CCSD(T) in a triple-zeta basis, and MP2 in that and a quadruple-zeta one, in PySCF, 2 runs (4 to 5 atoms): 1,367 to 2,477 s each on 16 vCPUs (AMD EPYC, Intel Xeon).", "CCSD(T) in a triple-zeta basis, and MP2 in that and a quadruple-zeta one, in PySCF, 2 runs (4 to 5 atoms): 302 to 537 s each on 8 vCPUs (AMD EPYC)."]}